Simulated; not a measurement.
{"formula": "PdSnSb", "space_group": "P2_1/c", "property": "plasma frequency and Fermi velocity", "method": {"name": "r²SCAN", "program": "The DFT code and BoltzTraP2 26.3.1", "known_error": "In our tests on 28 metals, its plasma frequencies missed the measured ones by 13% in the median and were mostly too high, most of all in the magnets Fe and FeSn, at 1.7 and 2.6 times the measured."}, "notes": ["BoltzTraP2 interpolated the bands from 4669 irreducible k-points. The sums over the Fermi surface are at 300 K, without spin–orbit coupling. The plasma frequency is Drude's, unscreened. All electrons are taken to have one mean free path λ, which isn't calculated. Correlations that make electrons heavier are left out."], "values": {"plasma_frequency_eV": 2.6, "rms_fermi_velocity_1e5_m_per_s": 5.55, "resistivity_times_mean_free_path_1e-16_ohm_m2": 44.0, "lowest_plasma_frequency_eV": 2.32, "highest_plasma_frequency_eV": 3.03, "resistivity_times_mean_free_path_along_best_axis_1e-16_ohm_m2": 35.2, "resistivity_times_mean_free_path_along_worst_axis_1e-16_ohm_m2": 50.7}, "structure": {"cell": {"a": 6.795, "b": 6.755, "c": 6.906, "beta": 119.58}, "sites": [["Pd", "4e", 0.2409, 0.0038, 0.0076], ["Sn", "4e", 0.1577, 0.6424, 0.823], ["Sb", "4e", 0.3422, 0.1317, 0.6936]], "relaxed_in": "r²SCAN", "starting_structure": "a guess, made by putting other elements into another crystal's structure, and relaxing or resizing it with learned potentials"}, "ground_state": {"method": "r²SCAN", "program": "dft", "energy_above_hull_meV_per_atom": 0, "magnetic_order": "none"}, "notes_on_the_results": {"notes": ["The plasma frequency is 3.03 eV at 7° from a, 2.40 at 7° from the normal to the ab plane and 2.32 along b, with a root mean square of 2.60. On their own k-mesh, these sums have 0.19 states per eV and atom at the Fermi level.", "The resistivity times λ is 35.2 × 10⁻¹⁶ Ω m² at 5° from a, 49.7 along b and 50.7 at 5° from the normal to the ab plane, with a harmonic mean of 44.0."]}, "run_times": {"this_property": ["r²SCAN single point with band energies, 13 runs (12 atoms, 180 k-points): from 23 s (bands at 221 k-points) to 63 s (bands at 1,167 k-points) on 16 vCPUs, summing to 8.5 min.", "BoltzTraP2, band interpolation and Boltzmann transport, 4 runs (12 atoms, 6 bands): from 4 s (86 irreducible k-points) to 16 s (1,624 irreducible k-points) on 4 vCPUs (AMD EPYC), summing to 31 s.", "BoltzTraP2, band interpolation and Boltzmann transport (12 atoms, 6 bands, 4,669 irreducible k-points): 69 s on 32 vCPUs (AMD EPYC).", "Together these used 2.9 vCPU-hours."]}}